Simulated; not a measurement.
{"formula": "BaAgAl2Sn", "space_group": "I4mm", "property": "plasma frequency and Fermi velocity", "method": {"name": "r²SCAN", "program": "The DFT code and BoltzTraP2 26.3.1", "known_error": "In our tests on 28 metals, its plasma frequencies missed the measured ones by 13% in the median and were mostly too high, most of all in the magnets Fe and FeSn, at 1.7 and 2.6 times the measured."}, "notes": ["BoltzTraP2 interpolated the bands from 387 irreducible k-points. The sums over the Fermi surface are at 300 K, without spin–orbit coupling. The plasma frequency is Drude's, unscreened. All electrons are taken to have one mean free path λ, which isn't calculated. Correlations that make electrons heavier are left out."], "values": {"plasma_frequency_eV": 3.91, "rms_fermi_velocity_1e5_m_per_s": 7.27, "resistivity_times_mean_free_path_1e-16_ohm_m2": 25.3, "lowest_plasma_frequency_eV": 1.64, "highest_plasma_frequency_eV": 4.65, "resistivity_times_mean_free_path_along_best_axis_1e-16_ohm_m2": 18.1, "resistivity_times_mean_free_path_along_worst_axis_1e-16_ohm_m2": 126}, "structure": {"cell": {"a": 4.556, "c": 12.045}, "sites": [["Ba", "2a", 0, 0, 0], ["Ag", "2a", 0, 0, 0.3696], ["Al", "4b", 0, 0.5, 0.2585], ["Sn", "2a", 0, 0, 0.6132]], "relaxed_in": "r²SCAN", "starting_structure": "a guess, made by putting other elements into another crystal's structure, and relaxing or resizing it with learned potentials"}, "ground_state": {"method": "r²SCAN", "program": "dft", "energy_above_hull_meV_per_atom": 6, "magnetic_order": "none"}, "notes_on_the_results": {"notes": ["The plasma frequency is 4.65 eV in the ab plane and 1.64 along c, with a root mean square of 3.91. On their own k-mesh, these sums have 0.28 states per eV and atom at the Fermi level.", "The resistivity times λ is 18.1 × 10⁻¹⁶ Ω m² in the ab plane and 126 along c, with a harmonic mean of 25.3."]}, "run_times": {"this_property": ["r²SCAN single point with band energies, 4 runs (5 atoms, 400 k-points): from 18 s (bands at 65 k-points) to 41 s (bands at 320 k-points) on 4 vCPUs (AMD EPYC), summing to 2.0 min.", "r²SCAN single point with band energies (5 atoms, 400 k-points, bands at 387 k-points): 12 s on 16 vCPUs (AMD EPYC).", "BoltzTraP2, band interpolation and Boltzmann transport, 3 runs (5 atoms): from 7 s (3 bands, 65 irreducible k-points) to 9 s (3 bands, 387 irreducible k-points) on 4 vCPUs, summing to 25 s.", "Together these used 13 vCPU-minutes."]}}